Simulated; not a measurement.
{"formula": "BiTa3(PO4)6", "space_group": "R3", "property": "orbital make-up of the electronic states", "method": {"name": "r²SCAN, with Löwdin's projections of the states", "program": "our DFT code", "known_error": "In our tests on 61 crystals, our DFT code and VASP agreed within 0.05 eV on a centre and 1 point on a share nine times in ten, but another choice of orbitals often changes a share by 10 to 60% of itself, and typically moves a centre by 0.1 eV, or by 0.3 for an early metal's d and 0.7 for a metal's p."}, "notes": ["Our DFT code projects the states on free atoms' orbitals, made orthogonal by Löwdin's method, and our own script averages over energy, so counts and shares are approximate.", "A shell's centre is the mean energy of the middle 80% of its filled states, over all its element's atoms, and its marks are the means around their 10% and 90% points. Its count includes its share of the bonds, so a formally empty shell has one too.", "What a shell has below the lowest energy that is counted, as in the 2s bands of N, O and F, is left out, so its count can be short.", "Energies are from the valence-band top, and states are counted down to −12 eV, or −17 for Bi 6s. A shell may have gaps between its marks, so its centre is a mean and needn't be a level. Weight in a distant band can pull a mark far out, and the centre too.", "The shares of the highest filled and the lowest empty state are means over any states that are degenerate with them. Those within 0.3 eV can differ, since a flatter band nearby can outweigh that state.", "The rest of the states lies in shells that aren't named, such as most elements' outer s, or in no orbital, as between the atoms. Most metals' empty p shells aren't projected on, so their neighbours' counts and shares take in part of that weight.", "These states are calculated without spin–orbit coupling, which would split Bi 6p and Ta 5d.", "The remaining notes are on the crystal's structure and ground state.", "With spin–orbit coupling a gap in r²SCAN is usually too narrow, so it needn't be nearer the real one than the gap without."], "structure": {"cell": {"a": 8.741, "c": 22.483}, "sites": [["Bi", "3a", 0, 0, 0.0001], ["Ta", "3a", 0, 0, 0.2223], ["Ta", "3a", 0, 0, 0.5051], ["Ta", "3a", 0, 0, 0.7221], ["P", "9b", 0.0451, 0.6669, 0.7816], ["P", "9b", 0.0772, 0.3852, 0.2802], ["O", "9b", 0.0201, 0.1874, 0.2745], ["O", "9b", 0.0241, 0.82, 0.4611], ["O", "9b", 0.0597, 0.8491, 0.77], ["O", "9b", 0.0676, 0.834, 0.0629], ["O", "9b", 0.1586, 0.4093, 0.6146], ["O", "9b", 0.158, 0.6873, 0.8374], ["O", "9b", 0.1905, 0.4702, 0.2248], ["O", "9b", 0.1951, 0.4597, 0.3361]], "relaxed_in": "r²SCAN", "starting_structure": "a guess, made by putting other elements into another crystal's structure, and relaxing or resizing it with learned potentials"}, "values": {"filled_shells": {"Bi 6s": {"electrons_per_atom": 1.9, "centre_eV": -6.93, "lower_mark_eV": -10.3, "upper_mark_eV": 0.0}, "Bi 6p": {"electrons_per_atom": 1.1, "centre_eV": -5.02, "lower_mark_eV": -7.2, "upper_mark_eV": -1.9}, "Ta 5d": {"electrons_per_atom": 2.3, "centre_eV": -5.26, "lower_mark_eV": -8.9, "upper_mark_eV": -2.4}, "P 3p": {"electrons_per_atom": 1.0, "centre_eV": -5.71, "lower_mark_eV": -7.7, "upper_mark_eV": -2.7}, "O 2p": {"electrons_per_atom": 5.0, "centre_eV": -3.46, "lower_mark_eV": -7.4, "upper_mark_eV": -1.1}}, "shares_within_0.3_eV_of_the_valence_band_top_percent": {"O 2p": 72, "Bi 6s": 19, "P 3p": 2, "Ta 5d": 1, "the rest": 5}, "shares_within_0.3_eV_of_the_conduction_band_bottom_percent": {"Ta 5d": 71, "O 2p": 18, "P 3p": 5, "the rest": 6}, "shares_of_the_highest_filled_state_percent": {"O 2p": 73, "Bi 6s": 19, "P 3p": 2, "Ta 5d": 1, "the rest": 5}, "shares_of_the_lowest_empty_state_percent": {"Ta 5d": 71, "O 2p": 14, "P 3p": 8, "Bi 6p": 1, "the rest": 6}}, "ground_state": {"method": "r²SCAN", "program": "our DFT code", "energy_above_hull_meV_per_atom": 0, "magnetic_order": "none"}, "notes_on_the_results": {"notes": ["The remaining notes are on the crystal's structure and ground state.", "Without spin–orbit coupling, a wide gap in r²SCAN of an oxide of Bi is typically within about 10% of the measured edge of absorption."]}, "run_times": {"this_property": ["Our DFT code, r²SCAN single point with density of states (34 atoms, 4×4×4 k-mesh, 8×8×8 k-mesh for the density of states): 1.8 min on 16 vCPUs (AMD EPYC)."]}}